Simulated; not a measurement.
{"formula": "Pt3Al5Si", "space_group": "C2/c", "property": "orbital make-up of the electronic states", "method": {"name": "r²SCAN, with Löwdin's projections of the states", "program": "our DFT code", "known_error": "In our tests on 61 crystals, our DFT code and VASP agreed within 0.05 eV on a centre and 1 point on a share nine times in ten, but another choice of orbitals often changes a share by 10 to 60% of itself, and typically moves a centre by 0.1 eV, or by 0.3 for an early metal's d and 0.7 for a metal's p."}, "notes": ["Our DFT code projects the states on free atoms' orbitals, made orthogonal by Löwdin's method, and our own script averages over energy, so counts and shares are approximate.", "A shell's centre is the mean energy of the middle 80% of its filled states, over all its element's atoms, and its marks are the means around their 10% and 90% points. Its count includes its share of the bonds, so a formally empty shell has one too.", "Energies are from the Fermi level, and states are counted down to −12 eV, or −17 for Al 3p and Si 3p. A shell may have gaps between its marks, so its centre is a mean and needn't be a level. Weight in a distant band can pull a mark far out, and the centre too.", "Densities of states are of both spins, and are converged to about 5%, except beside narrow peaks and in dips. Those at the Fermi level are averaged over about 0.1 eV, so beside a steep edge they take in its tail.", "The rest of the states lies in shells that aren't named, such as most elements' outer s, or in no orbital, as between the atoms. Most metals' empty p shells aren't projected on, so their neighbours' counts and shares take in part of that weight.", "These states are calculated without spin–orbit coupling, which would split Pt 5d."], "values": {"filled_shells": {"Pt 5d": {"electrons_per_atom": 9.0, "centre_eV": -4.56, "lower_mark_eV": -6.2, "upper_mark_eV": -2.9}, "Al 3p": {"electrons_per_atom": 2.0, "centre_eV": -4.01, "lower_mark_eV": -8.3, "upper_mark_eV": -0.6}, "Si 3p": {"electrons_per_atom": 2.7, "centre_eV": -3.97, "lower_mark_eV": -7.5, "upper_mark_eV": -0.7}}, "states_at_the_fermi_level_per_eV_per_atom": 0.36, "mean_states_per_eV_per_atom_in_ranges_from_the_fermi_level": {"−1.5 to 0 eV": 0.38, "−0.3 to 0 eV": 0.35, "0 to 0.3 eV": 0.35, "0 to 1.5 eV": 0.27}, "shares_at_the_fermi_level_percent": {"Al 3p": 56, "Pt 5d": 16, "Si 3p": 11, "the rest": 17}, "states_at_the_fermi_level_per_eV_per_atom_of_its_element": {"Pt 5d": 0.17, "Al 3p": 0.36, "Si 3p": 0.35}}, "structure": {"cell": {"a": 13.103, "b": 5.884, "c": 8.29, "beta": 108.54}, "sites": [["Pt", "4a", 0, 0, 0], ["Pt", "8f", 0.1618, 0.4939, 0.3309], ["Al", "4e", 0, 0.753, 0.25], ["Al", "8f", 0.1672, 0.25, 0.5843], ["Al", "8f", 0.1689, 0.2463, 0.0836], ["Si", "4e", 0, 0.2387, 0.25]], "relaxed_in": "r²SCAN", "starting_structure": "a guess, made by putting other elements into another crystal's structure, and relaxing or resizing it with learned potentials"}, "ground_state": {"method": "r²SCAN", "program": "our DFT code", "energy_above_hull_meV_per_atom": 10, "magnetic_order": "none"}, "notes_on_the_results": {"notes": ["Within 1.5 eV of the Fermi level the density of states, per eV and atom and averaged over about 0.1 eV, is highest (0.41) at −1.00 eV. Within 1.5 eV of the Fermi level it is lowest (0.16) at the upper end of that range."]}, "run_times": {"this_property": ["Our DFT code, r²SCAN single point with density of states (18 atoms, 245 k-points, 1,521-point k-mesh for the density of states): 63 s on 16 vCPUs (AMD EPYC)."]}}